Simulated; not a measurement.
{"formula": "PbSb4S7", "space_group": "P2_1/m", "property": "orbital make-up of the electronic states", "method": {"name": "r²SCAN+rVV10, with Löwdin's projections of the states", "program": "our DFT code", "known_error": "In our tests on 61 crystals, our DFT code and VASP agreed within 0.05 eV on a centre and 1 point on a share nine times in ten, but another choice of orbitals often changes a share by 10 to 60% of itself, and typically moves a centre by 0.1 eV, or by 0.3 for an early metal's d and 0.7 for a metal's p."}, "notes": ["Our DFT code projects the states on free atoms' orbitals, made orthogonal by Löwdin's method, and our own script averages over energy, so counts and shares are approximate.", "A shell's centre is the mean energy of the middle 80% of its filled states, over all its element's atoms, and its marks are the means around their 10% and 90% points. Its count includes its share of the bonds, so a formally empty shell has one too.", "Energies are from the valence-band top, and states are counted down to −17 eV. A shell may have gaps between its marks, so its centre is a mean and needn't be a level. Weight in a distant band can pull a mark far out, and the centre too.", "The shares of the highest filled and the lowest empty state are means over any states that are degenerate with them. Those within 0.3 eV can differ, since a flatter band nearby can outweigh that state.", "The rest of the states lies in shells that aren't named, such as most elements' outer s, or in no orbital, as between the atoms.", "These states are calculated without spin–orbit coupling, which would split Pb 6p and Sb 5p.", "The remaining notes are on the crystal's structure and ground state.", "Without spin–orbit coupling, a narrow gap in r²SCAN+rVV10 of a compound of Sb, Te, Hg or Tl can be too wide as well as too narrow."], "values": {"filled_shells": {"Pb 6s": {"electrons_per_atom": 1.9, "centre_eV": -6.85, "lower_mark_eV": -9.6, "upper_mark_eV": -1.2}, "Pb 6p": {"electrons_per_atom": 1.6, "centre_eV": null, "lower_mark_eV": null, "upper_mark_eV": -1.2}, "Sb 5s": {"electrons_per_atom": 1.9, "centre_eV": -8.25, "lower_mark_eV": -13.6, "upper_mark_eV": -1.3}, "Sb 5p": {"electrons_per_atom": 2.4, "centre_eV": null, "lower_mark_eV": null, "upper_mark_eV": -1.6}, "S 3p": {"electrons_per_atom": 4.6, "centre_eV": -2.65, "lower_mark_eV": -6.1, "upper_mark_eV": -0.7}}, "shares_within_0.3_eV_of_the_valence_band_top_percent": {"S 3p": 73, "Sb 5s": 13, "Sb 5p": 7, "Pb 6s": 4, "Pb 6p": 1, "the rest": 3}, "shares_within_0.3_eV_of_the_conduction_band_bottom_percent": {"Sb 5p": 60, "S 3p": 15, "Sb 5s": 3, "Pb 6p": 3, "the rest": 19}, "shares_of_the_highest_filled_state_percent": {"S 3p": 74, "Pb 6s": 11, "Sb 5s": 7, "Sb 5p": 6, "the rest": 2}, "shares_of_the_lowest_empty_state_percent": {"Sb 5p": 63, "S 3p": 12, "Sb 5s": 4, "Pb 6p": 2, "the rest": 19}}, "structure": {"cell": {"a": 11.209, "b": 3.883, "c": 14.283, "beta": 104.93}, "sites": [["Pb", "2e", 0.1072, 0.25, 0.2756], ["Sb", "2e", 0.4255, 0.25, 0.8755], ["Sb", "2e", 0.5571, 0.25, 0.6221], ["Sb", "2e", 0.8262, 0.25, 0.0205], ["Sb", "2e", 0.8387, 0.25, 0.4599], ["S", "2e", 0.0127, 0.25, 0.6072], ["S", "2e", 0.0337, 0.25, 0.902], ["S", "2e", 0.2661, 0.25, 0.4628], ["S", "2e", 0.3912, 0.25, 0.0398], ["S", "2e", 0.5502, 0.25, 0.3187], ["S", "2e", 0.7293, 0.25, 0.7651], ["S", "2e", 0.7448, 0.25, 0.17]], "relaxed_in": "r²SCAN+rVV10", "starting_structure": "a guess, made by putting other elements into another crystal's structure, and relaxing or resizing it with learned potentials"}, "ground_state": {"method": "r²SCAN+rVV10", "program": "our DFT code", "energy_above_hull_meV_per_atom": 9, "magnetic_order": "none"}, "notes_on_the_results": {"notes": ["Part of Pb 6p lies far down, among the s bands, which pull its lower mark down to −13.1 eV, and can pull its centre too, which comes out at −4.23 eV, so neither is given as a value.", "Part of Sb 5p lies far down, among the s bands, which pull its lower mark down to −12.4 eV, and can pull its centre too, which comes out at −4.50 eV, so neither is given as a value."]}, "run_times": {"this_property": ["Our DFT code, r²SCAN+rVV10 single point with density of states (24 atoms, 63 k-points, 280-point k-mesh for the density of states): 34 s on 16 vCPUs (AMD EPYC)."]}}